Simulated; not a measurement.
{"series": "Ordered monolayers: R = butyl; bare Pd(111); 4.36 molecules per nm²", "what_changes": "the head", "about": "These values are gathered from the members' own records, and the series may have further members that aren't given here. A pair of members is compared in the methods that have both. The methods disagree on it if two put it in opposite orders, each by more than any stated margin, and it's otherwise too close to tell if one is within that margin. Signs are counted likewise. A percentage is null where the mean size is within the margin. Agreement between methods doesn't show that they're right.", "quantities": [{"quantity": "the energy of the equation, per molecule, in eV", "methods_and_checks": ["Plane-wave PAW DFT in VASP 6.6.1, at 0 K with no vibrations. rev-vdW-DF2 relaxed the structures, and r²SCAN+rVV10, optB88-vdW and BEEF-vdW are single points on those. These calculations missed our marks against measured monolayers, as their changes of work function are off by 69 to 87%, mostly too negative, and their energies are unchecked. A second, harder search of 55 random layers found a packing over 0.1 eV lower for 3 of them, by up to 0.3 eV (16%). It moved their changes of work function, which depend strongly on the packing, by about 0.14 eV (12%) on average, and by up to 1.6 eV."], "members": [{"member": "R–COOH → RCOO* + ½ H₂", "rev-vdW-DF2": -0.64, "r²SCAN+rVV10": -0.8, "optB88-vdW": -0.86, "BEEF-vdW": -0.2}, {"member": "R–NH₂ → RNH₂*", "rev-vdW-DF2": -1.16, "r²SCAN+rVV10": -1.29, "optB88-vdW": -1.28, "BEEF-vdW": -0.64}, {"member": "R–PO(OH)₂ → RPO₃H* + ½ H₂", "rev-vdW-DF2": -1.21, "r²SCAN+rVV10": -1.44, "optB88-vdW": -1.47, "BEEF-vdW": -0.66}, {"member": "R–SH → RS* + ½ H₂", "rev-vdW-DF2": -1.83, "r²SCAN+rVV10": -2.0, "optB88-vdW": -1.88, "BEEF-vdW": -1.22}], "agreement": {"margin": 0.1, "all methods": {"on_each_member's_sign": {"agree": 4, "disagree": 0}, "on_each_pair's_order": {"agree": 5, "disagree": 0, "too_close_to_tell": 1}}, "r²SCAN+rVV10 against rev-vdW-DF2": {"on_each_member's_sign": {"agree": 4, "disagree": 0}, "on_each_pair's_order": {"agree": 5, "disagree": 0, "too_close_to_tell": 1}, "mean_difference": -0.173, "mean_absolute_difference_as_percent_of_the_mean_size": 14.3, "mean_absolute_difference_in_changes_between_members_as_percent_of_their_mean_size": 8.6}, "optB88-vdW against rev-vdW-DF2": {"on_each_member's_sign": {"agree": 4, "disagree": 0}, "on_each_pair's_order": {"agree": 5, "disagree": 0, "too_close_to_tell": 1}, "mean_difference": -0.162, "mean_absolute_difference_as_percent_of_the_mean_size": 13.4, "mean_absolute_difference_in_changes_between_members_as_percent_of_their_mean_size": 20.2}, "BEEF-vdW against rev-vdW-DF2": {"on_each_member's_sign": {"agree": 4, "disagree": 0}, "on_each_pair's_order": {"agree": 5, "disagree": 0, "too_close_to_tell": 1}, "mean_difference": 0.53, "mean_absolute_difference_as_percent_of_the_mean_size": 43.8, "mean_absolute_difference_in_changes_between_members_as_percent_of_their_mean_size": 14.9}}}, {"quantity": "the change of work function, in eV", "methods_and_checks": ["Plane-wave PAW DFT in VASP 6.6.1, at 0 K with no vibrations. rev-vdW-DF2 relaxed the structures, and r²SCAN+rVV10, optB88-vdW and BEEF-vdW are single points on those. These calculations missed our marks against measured monolayers, as their changes of work function are off by 69 to 87%, mostly too negative, and their energies are unchecked. A second, harder search of 55 random layers found a packing over 0.1 eV lower for 3 of them, by up to 0.3 eV (16%). It moved their changes of work function, which depend strongly on the packing, by about 0.14 eV (12%) on average, and by up to 1.6 eV."], "members": [{"member": "R–COOH → RCOO* + ½ H₂", "rev-vdW-DF2": -1.25, "r²SCAN+rVV10": -1.15, "optB88-vdW": -1.19, "BEEF-vdW": -1.04}, {"member": "R–NH₂ → RNH₂*", "rev-vdW-DF2": -2.94, "r²SCAN+rVV10": -2.94, "optB88-vdW": -2.91, "BEEF-vdW": -2.83}, {"member": "R–PO(OH)₂ → RPO₃H* + ½ H₂", "rev-vdW-DF2": -1.23, "r²SCAN+rVV10": -1.1, "optB88-vdW": -1.18, "BEEF-vdW": -0.99}, {"member": "R–SH → RS* + ½ H₂", "rev-vdW-DF2": -1.72, "r²SCAN+rVV10": -1.63, "optB88-vdW": -1.68, "BEEF-vdW": -1.52}], "agreement": {"margin": 0.3, "all methods": {"on_each_member's_sign": {"agree": 4, "disagree": 0}, "on_each_pair's_order": {"agree": 5, "disagree": 0, "too_close_to_tell": 1}}, "r²SCAN+rVV10 against rev-vdW-DF2": {"on_each_member's_sign": {"agree": 4, "disagree": 0}, "on_each_pair's_order": {"agree": 5, "disagree": 0, "too_close_to_tell": 1}, "mean_difference": 0.08, "mean_absolute_difference_as_percent_of_the_mean_size": 4.5, "mean_absolute_difference_in_changes_between_members_as_percent_of_their_mean_size": 7.1}, "optB88-vdW against rev-vdW-DF2": {"on_each_member's_sign": {"agree": 4, "disagree": 0}, "on_each_pair's_order": {"agree": 5, "disagree": 0, "too_close_to_tell": 1}, "mean_difference": 0.045, "mean_absolute_difference_as_percent_of_the_mean_size": 2.5, "mean_absolute_difference_in_changes_between_members_as_percent_of_their_mean_size": 1.8}, "BEEF-vdW against rev-vdW-DF2": {"on_each_member's_sign": {"agree": 4, "disagree": 0}, "on_each_pair's_order": {"agree": 5, "disagree": 0, "too_close_to_tell": 1}, "mean_difference": 0.19, "mean_absolute_difference_as_percent_of_the_mean_size": 10.6, "mean_absolute_difference_in_changes_between_members_as_percent_of_their_mean_size": 7.1}}}]}